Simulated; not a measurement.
{"material": "I4/mcm TlInTe₂(110) on R3m InSe(0001)", "family": "junctions of semiconductors and insulators", "design": {"substrate": "InSe R3m", "film": "TlInTe2", "fit": 1}, "method": "One abrupt interface between two stoichiometric slabs in vacuum, at 0 K, with the film strained to the substrate. Indices are on the axes of each space group's standard setting. Each crystal was relaxed beforehand in r²SCAN+rVV10 in VASP. The learned potential PET-MAD ranked its faces and endings, and with D3 chose the arrangement, and but for magnetic metals and some other magnets set the film's thinning and inner displacements and each slab's far face, which DFT holds as they are. r²SCAN+rVV10 in our DFT code (PAW, 480 eV, dipole correction) relaxed up to 6 Å on each side of the interface, and the same atoms of each slab alone, for up to three pairs of endings. The values are those of the pair with the highest work of separation less the cost of its two cuts, which is the potential's less what the bare slabs gain in DFT. Band edges are those of the unstrained bulk crystals in HSE06, plus any spin–orbit shift from r²SCAN in VASP, lined up by the atoms' potentials in each slab's middle, and followed to the interface along any field there.", "check_against_measurements": {"summary": "The valence offsets were compared with published measurements on 103 pairs, whatever face was measured, and the conduction offsets on 40, many of them derived from measured gaps. They were 0.91 and 0.93 eV off (root mean square). Half of the valence offsets were within 0.38 eV, but 19 missed by over 1 eV, and the worst by 3.9 eV. Sorted afterwards, those with a face that is said to be made neutral by a partly filled plane, or with a warning of a field, did no better than predicting no change, and those with a gap of over 6 eV were about 1.2 eV off. The work and the dipole are unchecked. About a fifth of the library was added after this comparison: most of its magnets, ordered alloys and semimetals, every crystal of over 24 atoms, and those with Pr, Nd or a noble gas.", "properties": {"valence offset": {"bar": "missed, with a mean error in a change of 0.92 eV, against a bar of 0.35 and 1.76 for predicting no change", "least_change_taken_as_resolved": "0.95 eV"}, "conduction offset": {"bar": "missed, with a mean error in a change of 0.70 eV, against a bar of 0.35 and 1.42 for predicting no change", "least_change_taken_as_resolved": "0.95 eV"}}}, "known_limit": "An outer plane is only partly filled on TlInTe₂(110) (which keeps Tl of a plane of Tl₂). Such a face's bare levels may be far from a real surface's, and so may the line-up where the crystals hardly bond. The comparison with measurements didn't count these among its partly filled polar planes. Our DFT code often warns that a k-mesh, which is shifted off Γ, lacks the crystal's symmetry. For 107 bulk crystals with that warning, the HSE06 gaps were within 0.1 eV of VASP's. Its effect on the slabs is untested.", "warnings": ["Spin–orbit coupling may close or invert TlInTe₂'s gap, which these edges don't allow for, so they may be out by a few tenths of an eV.", "Nothing tests whether the two crystals would react, or whether this interface could be grown. Other faces, endings or oxygen contents can give very different values."], "caution": "Some of these results are doubtful; see the notes after them.", "substrate": {"formula": "InSe", "space_group": "R3m", "lattice_lengths_A": [4.022, 4.022, 25.297], "face": "(0001)", "cells_in_the_ending": 1, "outer_planes_before_relaxing": "Se, In at 1.3 Å", "hse06_gap_eV": 1.12, "r2scan_rvv10_gap_without_spin_orbit_coupling_eV": 0.8, "spin_orbit_coupling_included": true, "bare_ionisation_energy_eV": 5.68, "bare_electron_affinity_eV": 4.56}, "film": {"formula": "TlInTe2", "space_group": "I4/mcm", "lattice_lengths_A": [8.534, 8.534, 7.23], "face": "(110)", "cells_in_the_ending": 1, "outer_planes_before_relaxing": "Tl, Te at 0.8 Å", "note": "The lattice lengths are the unstrained crystal's, and the bare levels the strained film's.", "hse06_gap_eV": 0.91, "r2scan_rvv10_gap_without_spin_orbit_coupling_eV": 0.71, "spin_orbit_coupling_included": true, "bare_ionisation_energy_eV": 4.45, "bare_electron_affinity_eV": 3.54}, "fit": "1 cell of TlInTe₂(110) on 3 of InSe(0001), with [1-11] along [10-10], in 42.0 Å² and 68 atoms; the film is strained by +0.0% and −3.6% in the plane and +1.6% along its normal", "values": {"valence_offset_eV": 1.14, "conduction_offset_eV": 0.92, "work_of_separation_J_per_m2": 0.22, "shortest_distance_across_A": 3.58, "interface_dipole_eV": -0.09, "alignment": "a broken gap (type III), with the lower conduction edge in InSe and the higher valence edge in TlInTe₂"}, "standard_errors": {"valence_offset_eV": 0.2, "conduction_offset_eV": 0.2, "interface_dipole_eV": 0.2}, "definitions": {"valence_offset_eV": "The film's valence edge less the substrate's.", "conduction_offset_eV": "The film's conduction edge less the substrate's.", "work_of_separation_J_per_m2": "The energy to part the interface into two relaxed slabs, with the film still strained.", "shortest_distance_across_A": "The shortest distance between an atom of the substrate and one of the film.", "interface_dipole_eV": "How far joining raises the film's levels against the substrate's, from where a common vacuum level puts them.", "standard_errors": "Rough allowances for tied endings, a field in a slab, charge in r²SCAN's bands or a semimetal's gap on the k-mesh. They aren't statistical, and leave out the method's own error."}, "search": ["the learned potential PET-MAD, with D3's dispersion, relaxed 32 placings, and has a work of separation of 0.27 J/m² for this one", "InSe ends, before relaxing and in one cell of its face, in Se, In at 1.3 Å", "TlInTe₂ ends, before relaxing and in one cell of its face, in Tl, Te at 0.8 Å"], "other_endings": [], "bonding": "shortest distance across 3.58 Å (Tl–Se, the film's atom first); contacts within 1.17 times their covalent radii and 0.7 Å of both atoms' shortest: none", "structure": {"cell_A": [[0.0, 6.966, 0.0], [-6.033, -3.483, 0.0], [0.0, 0.0, 64.0]], "symbols": "Se In In Se Se In In Se Se In In Se Se In In Se Se In In Se Se In In Se Se In In Se Se In In Se Se In In Se Tl Te In In Te Te Te Tl Tl Te In In Te Te Te Tl Tl Te In In Te Te Te Tl Tl Te In In Te Te Te Tl", "substrate_atoms": 36, "positions_from_the_learned_potential_A": [[-2.01, 3.49, 7.59], [-4.02, 2.33, 8.87], [-4.02, 2.32, 11.66], [-0.0, 0.0, 12.93], [-4.02, 2.32, 16.04], [-2.01, 1.16, 17.31], [-2.01, 1.16, 20.09], [-4.02, 2.32, 21.36], [-2.01, 1.16, 24.47], [-4.02, 0.0, 25.73], [-0.01, 0.02, 28.53], [-2.01, 1.16, 29.85], [-4.02, 0.01, 7.59], [-6.03, -1.15, 8.87], [-0.0, 2.32, 11.66], [-2.01, 3.48, 12.93], [-0.0, 2.32, 16.04], [-4.02, -2.32, 17.31], [-4.02, -2.32, 20.09], [0.0, 2.32, 21.36], [-4.02, -2.32, 24.47], [-6.03, -3.48, 25.74], [-2.02, 3.45, 28.51], [-4.01, 4.64, 29.82], [-6.03, -3.48, 7.59], [-2.01, -1.15, 8.87], [-2.01, -1.16, 11.66], [-4.02, 0.0, 12.93], [-2.01, -1.16, 16.04], [-6.03, 1.16, 17.31], [0.0, 4.64, 20.09], [-2.01, -1.16, 21.36], [-0.0, 4.64, 24.47], [-2.02, 3.48, 25.72], [-4.0, -0.01, 28.52], [-0.01, 4.63, 29.77], [-2.71, 0.99, 56.41], [-2.67, 4.5, 56.02], [-4.19, 3.7, 53.8], [-1.18, 5.35, 53.79], [-0.78, 1.18, 53.75], [-4.58, 0.9, 53.74], [-2.69, 4.52, 51.57], [-5.69, -0.69, 50.7], [-2.68, 1.05, 50.7], [-5.7, 2.78, 49.86], [-1.18, 5.41, 47.63], [-4.19, 3.65, 47.63], [-3.8, -0.54, 47.64], [-1.57, 2.62, 47.64], [-5.7, 2.78, 45.41], [-2.68, 1.05, 44.57], [-5.69, -0.69, 44.57], [-2.68, 4.52, 43.73], [-4.2, 3.67, 41.51], [-1.17, 5.39, 41.51], [-0.78, 1.21, 41.51], [-4.58, 0.88, 41.51], [-2.68, 4.53, 39.28], [-5.69, -0.69, 38.44], [-2.68, 1.05, 38.44], [-5.71, 2.78, 37.62], [-1.17, 5.45, 35.36], [-4.19, 3.61, 35.39], [-3.79, -0.57, 35.4], [-1.56, 2.64, 35.46], [-5.63, 2.72, 33.17], [-5.81, -0.87, 32.66]], "relaxed_positions_A": [[-2.01, 3.49, 7.59], [-4.02, 2.33, 8.87], [-4.02, 2.32, 11.66], [0.0, 0.0, 12.93], [-4.02, 2.32, 16.04], [-2.01, 1.16, 17.31], [-2.01, 1.16, 20.09], [-4.02, 2.32, 21.36], [-2.01, 1.16, 24.47], [-4.02, -0.0, 25.73], [-0.01, 0.02, 28.54], [-2.02, 1.16, 29.83], [-4.02, 0.01, 7.59], [-6.03, -1.15, 8.87], [0.0, 2.32, 11.66], [-2.01, 3.48, 12.93], [0.0, 2.32, 16.04], [-4.02, -2.32, 17.31], [-4.02, -2.32, 20.09], [0.0, 2.32, 21.36], [-4.02, -2.32, 24.47], [-6.03, -3.48, 25.74], [-2.02, 3.46, 28.51], [-4.01, 4.64, 29.81], [-6.03, -3.48, 7.59], [-2.01, -1.15, 8.87], [-2.01, -1.16, 11.66], [-4.02, 0.0, 12.93], [-2.01, -1.16, 16.04], [-6.03, 1.16, 17.31], [0.0, 4.64, 20.09], [-2.01, -1.16, 21.36], [0.0, 4.64, 24.47], [-2.01, 3.48, 25.73], [-4.0, -0.01, 28.52], [-0.01, 4.63, 29.75], [-2.71, 0.98, 56.41], [-2.66, 4.49, 56.02], [-4.19, 3.69, 53.8], [-1.18, 5.33, 53.8], [-0.78, 1.17, 53.75], [-4.58, 0.88, 53.74], [-2.69, 4.51, 51.57], [-5.69, -0.7, 50.7], [-2.68, 1.04, 50.7], [-5.7, 2.77, 49.86], [-1.18, 5.4, 47.64], [-4.19, 3.63, 47.64], [-3.8, -0.55, 47.64], [-1.57, 2.61, 47.64], [-5.7, 2.77, 45.41], [-2.68, 1.04, 44.57], [-5.69, -0.71, 44.57], [-2.68, 4.51, 43.73], [-4.19, 3.65, 41.51], [-1.17, 5.38, 41.51], [-0.78, 1.19, 41.51], [-4.58, 0.86, 41.51], [-2.68, 4.51, 39.29], [-5.69, -0.7, 38.44], [-2.68, 1.04, 38.44], [-5.71, 2.78, 37.59], [-1.17, 5.43, 35.35], [-4.19, 3.61, 35.38], [-3.79, -0.57, 35.35], [-1.56, 2.63, 35.42], [-5.64, 2.73, 33.15], [-5.8, -0.86, 32.7]], "largest_force_eV_per_A": 0.029}, "notes_on_the_results": {"warnings": ["In r²SCAN's narrower gaps the two crystals' bands overlap, so charge that passes between them may make the offsets too small."]}, "run_times": ["structure search with the learned potential PET-MAD and D3 (68 atoms): 82 s on 16 vCPUs (AMD EPYC).", "r²SCAN+rVV10 potentials and edges of a bulk crystal in our DFT code, 2 runs (4 to 8 atoms): 8 s each on 16 vCPUs (Intel Xeon).", "HSE06 band edges of a bulk crystal in our DFT code, 2 runs (4 to 8 atoms): 12 to 13 s each on 16 vCPUs (AMD EPYC).", "r²SCAN+rVV10 relaxation of a slab in our DFT code, 3 runs (32 to 68 atoms): 26 to 609 s each on 16 vCPUs (AMD EPYC, Intel Xeon).", "r²SCAN+rVV10 single point of a slab in our DFT code, 3 runs (32 to 68 atoms): 21 to 80 s each on 16 vCPUs (AMD EPYC)."]}